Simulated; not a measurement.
{"material": "F-43m InP(110) on I-42d SiO₂(100)", "family": "junctions of semiconductors and insulators", "design": {"substrate": "SiO2 I-42d", "film": "InP", "fit": 1}, "method": "One abrupt interface between two stoichiometric slabs in vacuum, at 0 K, with the film strained to the substrate. Indices are on the axes of each space group's standard setting. Each crystal was relaxed beforehand in r²SCAN+rVV10 in VASP. The learned potential PET-MAD ranked its faces and endings, and with D3 chose the arrangement, and but for magnetic metals and some other magnets set the film's thinning and inner displacements and each slab's far face, which DFT holds as they are. r²SCAN+rVV10 in our DFT code (PAW, 480 eV, dipole correction) relaxed up to 6 Å on each side of the interface, and the same atoms of each slab alone, for up to three pairs of endings. The values are those of the pair with the highest work of separation less the cost of its two cuts, which is the potential's less what the bare slabs gain in DFT. That pair's bare substrate is then looked up in a table, made once beforehand, of the slabs that this library's calculations relaxed for the same cut of that face. The lowest in the same cell and on the same k-mesh is taken, unless one on another mesh, or in a smaller cell that tiles this one, is clearly lower. Any with more paired anions is passed over. The table's slab is run as it stands, in this cell and on this k-mesh, and here it's 1.07 J/m² lower than the search's own. So the work of separation, the substrate's bare levels and the dipole are that slab's. The bare film is the search's own, and may not be its lowest. The field that carries the joined cell's band edges to the interface is still fitted with the search's own slab. Band edges are those of the unstrained bulk crystals in HSE06, plus any spin–orbit shift, lined up by the atoms' potentials in each slab's middle, and followed to the interface along any field there. The spin–orbit shifts of InP are from r²SCAN in VASP.", "check_against_measurements": {"summary": "The valence offsets were compared with published measurements on 103 pairs, whatever face was measured, and the conduction offsets on 40, many of them derived from measured gaps. They were 0.91 and 0.93 eV off (root mean square). Half of the valence offsets were within 0.38 eV, but 19 missed by over 1 eV, and the worst by 3.9 eV. Sorted afterwards, those with a face that is said to be made neutral by a partly filled plane, or with a warning of a field, did no better than predicting no change, and those with a gap of over 6 eV were about 1.2 eV off. The work and the dipole are unchecked. About a fifth of the library was added after this comparison: most of its magnets, ordered alloys and semimetals, every crystal of over 24 atoms, and those with Pr, Nd or a noble gas.", "properties": {"valence offset": {"bar": "missed, with a mean error in a change of 0.92 eV, against a bar of 0.35 and 1.76 for predicting no change", "least_change_taken_as_resolved": "0.95 eV"}, "conduction offset": {"bar": "missed, with a mean error in a change of 0.70 eV, against a bar of 0.35 and 1.42 for predicting no change", "least_change_taken_as_resolved": "0.95 eV"}}}, "known_limit": "Our DFT code often warns that a k-mesh, which is shifted off Γ, lacks the crystal's symmetry. For 107 bulk crystals with that warning, the HSE06 gaps were within 0.1 eV of VASP's. Its effect on the slabs is untested.", "warnings": ["Nothing tests how far the two crystals would react in time, or whether this interface could be grown. Other faces, endings or oxygen contents can give very different values."], "caution": "Some of these results are doubtful; see the notes after them.", "substrate": {"formula": "SiO2", "space_group": "I-42d", "lattice_lengths_A": [4.886, 4.886, 7.298], "face": "(100)", "cells_in_the_ending": 1, "outer_planes_before_relaxing": "O, O at 0.7 Å, Si₂ at 1.2 Å, O at 1.7 Å (the cut goes through a plane of O₂, and leaves it partly filled, with O)", "on_the_relaxed_bare_face": "each element's outermost atom lies at a depth of 0.0 Å for O and 1.0 Å for Si", "hse06_gap_eV": 7.83, "r2scan_rvv10_gap_without_spin_orbit_coupling_eV": 6.53, "spin_orbit_coupling_included": false, "bare_ionisation_energy_eV": 9.79, "bare_electron_affinity_eV": 1.96}, "film": {"formula": "InP", "space_group": "F-43m", "lattice_lengths_A": [5.886, 5.886, 5.886], "face": "(110)", "cells_in_the_ending": 1, "outer_planes_before_relaxing": "InP, InP at 2.1 Å", "on_the_relaxed_bare_face": "each element's outermost atom lies at a depth of 0.0 Å for P and 0.7 Å for In", "note": "The lattice lengths are the unstrained crystal's, and the bare levels the strained film's.", "hse06_gap_eV": 1.38, "r2scan_rvv10_gap_without_spin_orbit_coupling_eV": 1.06, "spin_orbit_coupling_included": true, "bare_ionisation_energy_eV": 5.57, "bare_electron_affinity_eV": 4.19}, "fit": "3 cells of InP(110) on 2 of SiO₂(100), with [1-1-2] along [001], in 71.3 Å² and 162 atoms; the film is strained by +1.2% and −4.2% in the plane and +1.1% along its normal", "values": {"valence_offset_eV": 3.95, "conduction_offset_eV": -2.49, "work_of_separation_J_per_m2": 0.63, "shortest_distance_across_A": 1.68, "interface_dipole_eV": -0.26, "alignment": "straddling (type I), with the lower conduction edge in InP and the higher valence edge in InP"}, "standard_errors": {}, "definitions": {"valence_offset_eV": "The film's valence edge less the substrate's.", "conduction_offset_eV": "The film's conduction edge less the substrate's.", "work_of_separation_J_per_m2": "The energy to part the interface into two relaxed slabs, with the film still strained.", "shortest_distance_across_A": "The shortest distance between an atom of the substrate and one of the film.", "interface_dipole_eV": "How far joining raises the film's levels against the substrate's, from where a common vacuum level puts them."}, "search": ["the learned potential PET-MAD, with D3's dispersion, relaxed 32 placings, and has a work of separation of 1.68 J/m² for this one, against its own bare slabs", "SiO₂ ends, before relaxing and in one cell of its face, in O, O at 0.7 Å, Si₂ at 1.2 Å, O at 1.7 Å (the cut goes through a plane of O₂, and leaves it partly filled, with O)", "InP ends, before relaxing and in one cell of its face, in InP, InP at 2.1 Å"], "other_endings": [], "bonding": "shortest distance across 1.68 Å (P–O, the film's atom first); contacts within 1.17 times their covalent radii and 0.7 Å of both atoms' shortest: P–O 1.4 per nm² at 1.68 Å, In–O 2.8 per nm² at 2.18–2.40 Å, P–Si 1.4 per nm² at 2.22 Å, In–Si 1.4 per nm² at 2.67 Å", "structure": {"cell_A": [[0.0, 7.298, 0.0], [-9.771, 0.0, 0.0], [0.0, 0.0, 56.0]], "symbols": "O O Si Si O O O O Si Si O O O O Si Si O O O O Si Si O O O O Si Si O O O O Si Si O O O O Si Si O O O O Si Si O O O O Si Si O O O O Si Si O O O O Si Si O O O O Si Si O O O O Si Si O O O O Si Si O O O O Si Si O O O O Si Si O O In P In P In P In P In P In P In P In P In P In P In P In P In P In P In P In P In P In P In P In P In P In P In P In P In P In P In P In P In P In P In P In P In P", "substrate_atoms": 96, "positions_from_the_learned_potential_A": [[-0.8, 0.76, 7.13], [-3.82, 2.74, 7.81], [-5.05, 1.63, 8.19], [-2.72, 3.28, 8.77], [-1.26, 2.75, 8.92], [-3.02, 4.59, 9.59], [-4.34, 1.02, 9.57], [-1.14, 6.36, 10.25], [-2.4, 5.53, 10.8], [-9.73, 0.05, 10.76], [-3.59, 6.47, 11.29], [-0.53, 0.91, 12.0], [-1.92, 4.55, 11.99], [-3.66, 2.74, 12.7], [-0.0, 1.82, 13.22], [-2.44, 3.65, 13.22], [-1.22, 2.74, 13.75], [-2.97, 4.56, 14.44], [-4.36, 0.91, 14.44], [-1.22, 6.39, 15.14], [-2.44, 5.47, 15.67], [-4.89, 0.0, 15.67], [-3.66, 6.39, 16.19], [-0.53, 0.91, 16.89], [-1.92, 4.56, 16.89], [-3.66, 2.74, 17.58], [-0.0, 1.82, 18.11], [-2.44, 3.65, 18.11], [-1.22, 2.74, 18.64], [-2.97, 4.56, 19.33], [-4.36, 0.91, 19.33], [-1.22, 6.39, 20.02], [-2.44, 5.47, 20.55], [-4.89, 0.0, 20.55], [-3.67, 6.38, 21.08], [-0.55, 0.85, 21.82], [-1.94, 4.55, 21.77], [-3.55, 2.68, 22.73], [-9.71, 1.81, 22.96], [-2.35, 3.7, 23.07], [-1.05, 2.85, 23.51], [-2.76, 4.7, 24.27], [-4.54, 0.81, 24.33], [-1.54, 6.98, 24.99], [-2.45, 5.72, 25.48], [-5.23, 7.21, 25.48], [-3.93, 6.29, 26.02], [-1.78, 5.06, 26.78], [-5.68, 0.76, 7.13], [-8.7, 2.74, 7.81], [-0.17, 1.63, 8.19], [-7.6, 3.28, 8.77], [-6.15, 2.75, 8.92], [-7.91, 4.59, 9.59], [-9.23, 1.02, 9.57], [-6.03, 6.36, 10.25], [-7.28, 5.53, 10.8], [-4.84, 0.05, 10.76], [-8.48, 6.47, 11.29], [-5.41, 0.91, 12.0], [-6.8, 4.55, 11.99], [-8.55, 2.74, 12.7], [-4.89, 1.82, 13.22], [-7.33, 3.65, 13.22], [-6.11, 2.74, 13.75], [-7.86, 4.56, 14.44], [-9.24, 0.91, 14.44], [-6.11, 6.39, 15.14], [-7.33, 5.47, 15.67], [0.0, 0.0, 15.67], [-8.55, 6.39, 16.19], [-5.41, 0.91, 16.89], [-6.8, 4.56, 16.89], [-8.55, 2.74, 17.58], [-4.89, 1.82, 18.11], [-7.33, 3.65, 18.11], [-6.11, 2.74, 18.64], [-7.86, 4.56, 19.33], [-9.24, 0.91, 19.33], [-6.11, 6.39, 20.02], [-7.33, 5.47, 20.55], [0.0, 0.0, 20.55], [-8.55, 6.39, 21.09], [-5.33, 0.93, 21.79], [-6.79, 4.54, 21.76], [-8.44, 2.53, 22.27], [-4.84, 1.78, 23.07], [-7.31, 3.51, 22.87], [-6.06, 2.73, 23.5], [-8.01, 4.26, 24.11], [-9.2, 1.03, 24.29], [-6.29, 6.18, 24.76], [-7.54, 5.27, 25.24], [-0.05, 0.1, 25.46], [-8.86, 6.11, 25.6], [-7.12, 4.47, 26.61], [-4.26, 5.02, 48.19], [-3.38, 2.79, 48.87], [-4.04, 1.73, 46.61], [-3.29, 6.59, 46.5], [-4.04, 5.36, 44.39], [-3.3, 2.92, 44.45], [-4.03, 1.73, 42.33], [-3.28, 6.6, 42.33], [-4.03, 5.38, 40.22], [-3.28, 2.95, 40.22], [-4.03, 1.73, 38.12], [-3.28, 6.6, 38.12], [-4.03, 5.38, 36.02], [-3.28, 2.95, 36.02], [-4.03, 1.73, 33.92], [-3.28, 6.6, 33.92], [-3.98, 5.36, 31.82], [-3.29, 2.92, 31.83], [-4.02, 1.67, 29.74], [-3.2, 6.56, 29.73], [-4.05, 4.95, 27.97], [-3.58, 2.55, 27.45], [-7.51, 0.16, 48.19], [-6.64, 5.22, 48.87], [-7.3, 4.16, 46.61], [-6.55, 1.73, 46.5], [-7.3, 0.5, 44.39], [-6.55, 5.36, 44.45], [-7.29, 4.17, 42.33], [-6.54, 1.74, 42.33], [-7.29, 0.52, 40.22], [-6.54, 5.39, 40.22], [-7.29, 4.17, 38.12], [-6.54, 1.74, 38.12], [-7.29, 0.52, 36.02], [-6.54, 5.39, 36.02], [-7.29, 4.17, 33.92], [-6.54, 1.74, 33.92], [-7.33, 0.47, 31.84], [-6.51, 5.37, 31.85], [-7.38, 4.03, 29.88], [-6.52, 1.67, 29.77], [-6.91, 0.68, 27.47], [-6.58, 5.37, 27.91], [-1.0, 2.59, 48.19], [-0.12, 0.36, 48.87], [-0.78, 6.6, 46.61], [-0.03, 4.16, 46.5], [-0.78, 2.93, 44.39], [-0.04, 0.49, 44.45], [-0.78, 6.6, 42.33], [-0.03, 4.17, 42.33], [-0.78, 2.95, 40.22], [-0.03, 0.52, 40.22], [-0.78, 6.6, 38.12], [-0.03, 4.17, 38.12], [-0.78, 2.95, 36.02], [-0.03, 0.52, 36.02], [-0.78, 6.6, 33.92], [-0.03, 4.17, 33.92], [-0.79, 2.99, 31.81], [-0.06, 0.54, 31.76], [-0.68, 6.77, 29.48], [-0.09, 4.28, 29.72], [-1.19, 3.18, 27.72], [-9.53, 1.01, 27.48]], "relaxed_positions_A": [[-0.8, 0.76, 7.13], [-3.82, 2.74, 7.81], [-5.05, 1.63, 8.19], [-2.72, 3.28, 8.77], [-1.26, 2.75, 8.92], [-3.02, 4.59, 9.59], [-4.34, 1.02, 9.57], [-1.14, 6.36, 10.25], [-2.4, 5.53, 10.8], [-9.73, 0.05, 10.76], [-3.59, 6.47, 11.29], [-0.53, 0.91, 12.0], [-1.92, 4.55, 11.99], [-3.66, 2.74, 12.7], [0.0, 1.82, 13.22], [-2.44, 3.65, 13.22], [-1.22, 2.74, 13.75], [-2.97, 4.56, 14.44], [-4.36, 0.91, 14.44], [-1.22, 6.39, 15.14], [-2.44, 5.47, 15.67], [-4.89, 0.0, 15.67], [-3.66, 6.39, 16.19], [-0.53, 0.91, 16.89], [-1.92, 4.56, 16.89], [-3.66, 2.74, 17.58], [0.0, 1.82, 18.11], [-2.44, 3.65, 18.11], [-1.22, 2.74, 18.64], [-2.97, 4.56, 19.33], [-4.36, 0.91, 19.33], [-1.22, 6.39, 20.02], [-2.44, 5.47, 20.55], [-4.89, 0.0, 20.55], [-3.67, 6.38, 21.07], [-0.56, 0.85, 21.81], [-1.93, 4.54, 21.76], [-3.54, 2.68, 22.73], [-9.71, 1.81, 22.96], [-2.34, 3.7, 23.07], [-1.04, 2.85, 23.5], [-2.75, 4.72, 24.25], [-4.54, 0.79, 24.3], [-1.55, 7.0, 24.98], [-2.45, 5.74, 25.48], [-5.24, 7.21, 25.48], [-3.94, 6.29, 26.01], [-1.76, 5.07, 26.75], [-5.68, 0.76, 7.13], [-8.7, 2.74, 7.81], [-0.17, 1.63, 8.19], [-7.6, 3.28, 8.77], [-6.15, 2.75, 8.92], [-7.91, 4.59, 9.59], [-9.23, 1.02, 9.57], [-6.03, 6.36, 10.25], [-7.28, 5.53, 10.8], [-4.84, 0.05, 10.76], [-8.48, 6.47, 11.29], [-5.41, 0.91, 12.0], [-6.8, 4.55, 11.99], [-8.55, 2.74, 12.7], [-4.89, 1.82, 13.22], [-7.33, 3.65, 13.22], [-6.11, 2.74, 13.75], [-7.86, 4.56, 14.44], [-9.24, 0.91, 14.44], [-6.11, 6.39, 15.14], [-7.33, 5.47, 15.67], [0.0, 0.0, 15.67], [-8.55, 6.39, 16.19], [-5.41, 0.91, 16.89], [-6.8, 4.56, 16.89], [-8.55, 2.74, 17.58], [-4.89, 1.82, 18.11], [-7.33, 3.65, 18.11], [-6.11, 2.74, 18.64], [-7.86, 4.56, 19.33], [-9.24, 0.91, 19.33], [-6.11, 6.39, 20.02], [-7.33, 5.47, 20.55], [0.0, 0.0, 20.55], [-8.55, 6.39, 21.08], [-5.33, 0.95, 21.77], [-6.79, 4.54, 21.75], [-8.43, 2.52, 22.25], [-4.83, 1.78, 23.07], [-7.31, 3.5, 22.87], [-6.05, 2.73, 23.5], [-8.02, 4.25, 24.1], [-9.18, 1.01, 24.26], [-6.3, 6.16, 24.75], [-7.55, 5.26, 25.25], [-0.04, 0.1, 25.46], [-8.87, 6.1, 25.59], [-7.13, 4.44, 26.6], [-4.25, 5.03, 48.2], [-3.37, 2.8, 48.87], [-4.03, 1.74, 46.62], [-3.28, 6.6, 46.51], [-4.03, 5.37, 44.4], [-3.29, 2.93, 44.46], [-4.03, 1.74, 42.33], [-3.28, 6.61, 42.33], [-4.03, 5.39, 40.23], [-3.28, 2.96, 40.23], [-4.03, 1.74, 38.13], [-3.28, 6.61, 38.13], [-4.03, 5.39, 36.03], [-3.28, 2.96, 36.03], [-4.03, 1.74, 33.92], [-3.28, 6.61, 33.92], [-3.96, 5.38, 31.83], [-3.29, 2.94, 31.83], [-4.01, 1.69, 29.73], [-3.19, 6.58, 29.72], [-4.09, 4.95, 27.99], [-3.58, 2.56, 27.42], [-7.5, 0.16, 48.2], [-6.63, 5.23, 48.87], [-7.29, 4.17, 46.62], [-6.54, 1.74, 46.51], [-7.29, 0.5, 44.4], [-6.55, 5.36, 44.46], [-7.28, 4.17, 42.33], [-6.53, 1.74, 42.33], [-7.28, 0.53, 40.23], [-6.53, 5.39, 40.23], [-7.28, 4.17, 38.13], [-6.53, 1.74, 38.13], [-7.28, 0.53, 36.03], [-6.53, 5.39, 36.03], [-7.28, 4.17, 33.92], [-6.53, 1.74, 33.92], [-7.33, 0.47, 31.86], [-6.5, 5.37, 31.84], [-7.39, 4.02, 29.89], [-6.52, 1.66, 29.77], [-6.87, 0.67, 27.46], [-6.6, 5.35, 27.92], [-0.99, 2.6, 48.2], [-0.12, 0.36, 48.87], [-0.78, 6.6, 46.62], [-0.02, 4.17, 46.51], [-0.77, 2.94, 44.4], [-0.03, 0.5, 44.46], [-0.77, 6.61, 42.33], [-0.02, 4.18, 42.33], [-0.77, 2.96, 40.23], [-0.02, 0.53, 40.23], [-0.77, 6.61, 38.13], [-0.02, 4.18, 38.13], [-0.77, 2.96, 36.03], [-0.02, 0.53, 36.03], [-0.77, 6.61, 33.92], [-0.02, 4.18, 33.92], [-0.79, 2.99, 31.82], [-0.06, 0.55, 31.75], [-0.67, 6.77, 29.47], [-0.1, 4.29, 29.72], [-1.19, 3.2, 27.72], [-9.51, 1.04, 27.46]], "largest_force_eV_per_A": 0.028}, "notes_on_the_results": {"warnings": ["Alone, the slab of SiO₂ has states deep in its gap, as a face that isn't fully reconstructed does. Its bare levels, the dipole and the work may therefore be far from a real surface's, and so may the line-up where the crystals hardly bond.", "Alone, the slab of SiO₂ has rearranged, moving an atom of O by 2.1 Å. Its bare levels are that slab's, and the work is measured against it.", "The method joins the film to the table's slab again only where under 0.5 J/m² of work is left, so this joined cell is the search's own, and may not be the lowest. A lower one would have a higher work, and could have another line-up and dipole.", "The comparison with measurements had each search's own bare slabs and joined cell, so it doesn't test a work that is found this way."]}, "run_times": ["structure search with the learned potential PET-MAD and D3 (162 atoms): 411 s on 16 vCPUs (AMD EPYC).", "r²SCAN+rVV10 potentials and edges of a bulk crystal in our DFT code, 2 runs (2 to 6 atoms): 6 to 13 s each on 16 vCPUs (AMD EPYC, Intel Xeon).", "HSE06 band edges of a bulk crystal in our DFT code, 2 runs (2 to 6 atoms): 8 to 19 s each on 16 vCPUs (AMD EPYC, Intel Xeon).", "r²SCAN+rVV10 relaxation of a slab in our DFT code, 3 runs (66 to 162 atoms): 49 to 340 s each on 16 vCPUs (AMD EPYC).", "r²SCAN+rVV10 single point of a slab in our DFT code, 3 runs (66 to 162 atoms): 35 to 156 s each on 16 vCPUs (AMD EPYC, Intel Xeon).", "r²SCAN+rVV10 single point of the table's slab in our DFT code (96 atoms): 43 s on 16 vCPUs (Intel Xeon).", "HSE06 band edges of SiO₂, at listed points and over the zone, in our DFT code (6 atoms): 9 s on 16 vCPUs (AMD EPYC).", "HSE06 band edges of InP, at listed points and over the zone, in our DFT code (2 atoms): 7 s on 16 vCPUs (AMD EPYC)."]}